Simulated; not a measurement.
{"material": "amorphous Mg₅₇Si₃₆Ti₇ oxynitride with 10% N", "family": "silicate, aluminate and oxynitride glasses", "design": {"Al": 0, "Mg": 57, "Sr": 0, "La": 0, "Y": 0, "Sc": 0, "Ta": 0, "Ti": 7, "nitrogen": 10}, "nominal_atomic_percent": {"Mg": 24.13, "Si": 15.24, "Ti": 2.96, "O": 51.9, "N": 5.77}, "method": "One small cell of this glass, which a learned potential quenched from the melt. r²SCAN in the DFT code relaxed the atoms without spin, in a cell whose volume the potential had set, and HSE06 was run on the result. A gap lies between a cell's highest filled and lowest empty levels at Γ, so tail and defect states count. The formation energy is from the elements' crystals and O₂ and N₂ molecules, with no correction. The quench is many orders of magnitude faster than any real melt's, and the glass has no hydrogen or pores, so a deposited film may be denser or lighter. This composition may crystallise, unmix or lose nitrogen when it is really melted.", "check_against_measurements": "None of these values has been checked against measurements.", "atoms_in_the_cell": {"Mg": 19, "N": 4, "O": 41, "Si": 12, "Ti": 2}, "shows_crystalline_order": false, "formation_energy_ev_per_atom": -2.773, "r2scan_gap_ev": 3.282, "hse06_gap_ev": 4.513, "relaxation": {"converged": true, "steps": 7, "energy_change_ev": -0.118, "largest_force_left_ev_per_angstrom": 0.049}, "structure_from_the_learned_potential": {"cubic_cell_side_angstrom": 9.795, "positions_angstrom": {"Mg": [[1.351, 1.841, 7.92], [9.43, 6.159, 9.304], [8.474, 9.482, 2.22], [4.103, 3.156, 9.607], [6.551, 1.436, 0.43], [1.559, 1.053, 2.656], [9.203, 1.035, 5.626], [6.355, 4.543, 5.441], [6.097, 6.263, 2.403], [5.307, 8.131, 6.714], [8.293, 3.761, 0.827], [5.621, 9.365, 4.111], [2.5, 5.394, 2.985], [2.645, 0.114, 5.189], [0.394, 3.728, 3.746], [3.839, 6.438, 0.006], [6.512, 5.709, 8.28], [3.868, 9.483, 8.969], [0.774, 8.017, 4.41]], "N": [[4.419, 3.644, 6.177], [7.877, 7.292, 8.462], [0.751, 7.405, 8.154], [8.68, 7.748, 3.314]], "O": [[7.96, 5.605, 1.545], [6.667, 8.223, 5.302], [7.212, 9.312, 0.696], [7.494, 4.432, 7.112], [4.582, 4.825, 8.681], [7.076, 5.863, 4.238], [7.455, 2.795, 9.122], [0.79, 0.296, 4.35], [5.828, 6.883, 0.28], [9.384, 2.397, 7.198], [0.125, 4.368, 0.02], [9.007, 7.104, 5.869], [4.984, 7.925, 2.841], [0.486, 0.022, 1.364], [4.664, 1.565, 8.569], [5.299, 6.108, 6.634], [2.365, 7.322, 3.249], [2.587, 5.056, 0.948], [2.617, 5.653, 6.996], [8.765, 2.62, 4.376], [3.485, 7.691, 8.156], [4.596, 4.887, 2.8], [3.071, 8.314, 0.908], [2.157, 8.112, 5.892], [2.053, 4.184, 4.631], [0.377, 5.488, 3.062], [0.181, 7.205, 1.032], [7.899, 2.2, 1.856], [9.054, 9.472, 7.004], [6.277, 3.129, 3.781], [6.812, 1.975, 6.658], [3.266, 0.024, 3.176], [2.525, 1.905, 6.149], [1.933, 0.149, 8.82], [5.728, 8.971, 8.442], [1.247, 2.972, 2.043], [2.217, 2.884, 9.334], [7.215, 0.587, 3.649], [5.085, 2.589, 1.424], [3.794, 2.517, 3.812], [4.634, 0.161, 5.853]], "Si": [[6.726, 8.151, 9.435], [9.174, 6.477, 2.28], [4.89, 3.303, 2.865], [3.095, 3.124, 5.192], [7.559, 2.143, 3.431], [2.195, 7.251, 7.25], [9.062, 7.928, 7.35], [7.795, 7.241, 4.707], [3.43, 8.314, 2.562], [7.889, 2.907, 7.549], [1.521, 3.833, 0.654], [4.131, 5.063, 7.109]], "Ti": [[4.993, 1.725, 6.798], [1.232, 8.7, 0.162]]}}, "structure_relaxed_by_dft": {"cubic_cell_side_angstrom": 9.795, "positions_angstrom": {"Mg": [[1.35, 1.843, 7.94], [9.475, 6.151, 9.263], [8.483, 9.453, 2.236], [4.103, 3.165, 9.62], [6.624, 1.427, 0.487], [1.556, 1.053, 2.64], [9.224, 1.033, 5.647], [6.358, 4.56, 5.458], [6.108, 6.259, 2.412], [5.342, 8.128, 6.727], [8.305, 3.777, 0.853], [5.616, 9.354, 4.107], [2.482, 5.406, 2.974], [2.628, 0.118, 5.177], [0.382, 3.746, 3.78], [3.84, 6.435, 0.002], [6.513, 5.705, 8.294], [3.863, 9.466, 8.945], [0.769, 8.007, 4.386]], "N": [[4.423, 3.653, 6.182], [7.869, 7.301, 8.448], [0.756, 7.438, 8.134], [8.668, 7.729, 3.303]], "O": [[7.922, 5.601, 1.555], [6.675, 8.228, 5.295], [7.207, 9.297, 0.724], [7.49, 4.424, 7.12], [4.586, 4.824, 8.684], [7.062, 5.86, 4.249], [7.42, 2.826, 9.148], [0.777, 0.292, 4.332], [5.819, 6.892, 0.265], [9.371, 2.4, 7.245], [0.127, 4.361, 0.027], [9.009, 7.116, 5.856], [4.979, 7.916, 2.832], [0.486, 0.006, 1.335], [4.61, 1.579, 8.523], [5.314, 6.112, 6.645], [2.359, 7.331, 3.228], [2.585, 5.056, 0.946], [2.618, 5.649, 6.988], [8.761, 2.602, 4.408], [3.5, 7.673, 8.144], [4.603, 4.869, 2.782], [3.086, 8.318, 0.897], [2.165, 8.108, 5.87], [2.064, 4.202, 4.624], [0.372, 5.468, 3.004], [0.172, 7.203, 1.01], [7.945, 2.205, 1.878], [9.049, 9.49, 7.007], [6.293, 3.141, 3.778], [6.799, 1.971, 6.691], [3.257, 0.021, 3.164], [2.492, 1.912, 6.119], [1.93, 0.13, 8.8], [5.728, 9.0, 8.454], [1.25, 2.976, 2.069], [2.215, 2.872, 9.362], [7.193, 0.585, 3.633], [5.091, 2.55, 1.434], [3.8, 2.513, 3.825], [4.62, 0.157, 5.86]], "Si": [[6.725, 8.163, 9.428], [9.161, 6.473, 2.25], [4.896, 3.287, 2.871], [3.096, 3.139, 5.202], [7.564, 2.135, 3.444], [2.198, 7.26, 7.237], [9.061, 7.946, 7.34], [7.795, 7.231, 4.701], [3.43, 8.321, 2.56], [7.879, 2.913, 7.582], [1.517, 3.831, 0.673], [4.138, 5.077, 7.114]], "Ti": [[5.0, 1.722, 6.793], [1.243, 8.703, 0.15]]}}, "run_times": ["a learned potential's quench at 7 K/ps in LAMMPS, 4 melts to a run, 4 runs (397 to 404 atoms): 4,209 to 4,216 s each on 4 vCPUs (AMD EPYC).", "a learned potential's quench of 6 small cells in LAMMPS (78 atoms): 285 s on 4 vCPUs (AMD EPYC).", "r²SCAN relaxation, 6 runs (78 to 80 atoms): 19 to 52 s each on 16 vCPUs (AMD EPYC).", "r²SCAN single point, 6 runs (78 to 80 atoms): 5 to 9 s each on 16 vCPUs (AMD EPYC).", "HSE06 single point, 6 runs (78 to 80 atoms): 14 to 37 s each on 16 vCPUs (AMD EPYC, Intel Xeon)."]}